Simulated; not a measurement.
{"material": "amorphous Si₆₃La₃₇ oxide", "family": "silicate, aluminate and oxynitride glasses", "design": {"Al": 0, "Mg": 0, "Sr": 0, "La": 37, "Y": 0, "Sc": 0, "Ta": 0, "Ti": 0, "nitrogen": 0}, "nominal_atomic_percent": {"Si": 22.38, "La": 13.14, "O": 64.48}, "method": "One small cell of this glass, which a learned potential quenched from the melt. r²SCAN in the DFT code relaxed the atoms without spin, in a cell whose volume the potential had set, and HSE06 was run on the result. A gap lies between a cell's highest filled and lowest empty levels at Γ, so tail and defect states count. The formation energy is from the elements' crystals and O₂ and N₂ molecules, with no correction. The quench is many orders of magnitude faster than any real melt's, and the glass has no hydrogen or pores, so a deposited film may be denser or lighter. This composition may crystallise or unmix when it is really melted.", "check_against_measurements": "None of these values has been checked against measurements.", "atoms_in_the_cell": {"La": 10, "O": 51, "Si": 18}, "shows_crystalline_order": false, "formation_energy_ev_per_atom": -3.218, "r2scan_gap_ev": 4.517, "hse06_gap_ev": 5.768, "relaxation": {"converged": true, "steps": 9, "energy_change_ev": -0.128, "largest_force_left_ev_per_angstrom": 0.026}, "structure_from_the_learned_potential": {"cubic_cell_side_angstrom": 10.549, "positions_angstrom": {"La": [[1.309, 6.078, 9.892], [1.303, 1.137, 10.054], [9.37, 9.746, 2.981], [7.026, 9.704, 7.079], [0.477, 10.199, 6.372], [5.308, 0.807, 0.008], [2.684, 4.923, 3.035], [6.762, 2.808, 3.154], [4.032, 6.13, 7.413], [7.478, 7.395, 10.488]], "O": [[3.966, 2.619, 6.703], [8.112, 9.414, 9.252], [7.89, 4.441, 9.483], [9.016, 3.351, 1.787], [3.253, 4.927, 0.849], [0.253, 8.516, 4.331], [3.178, 7.634, 9.157], [2.081, 1.472, 5.402], [3.248, 9.751, 7.527], [5.532, 4.644, 3.087], [1.756, 2.822, 3.122], [9.534, 5.169, 3.568], [9.823, 5.227, 6.153], [5.944, 6.126, 9.12], [1.55, 1.766, 7.828], [5.835, 1.332, 8.262], [8.666, 3.047, 7.503], [2.57, 8.527, 5.38], [5.103, 8.282, 6.468], [9.308, 2.27, 9.885], [5.462, 3.75, 10.305], [3.109, 10.194, 10.149], [7.307, 9.5, 4.325], [7.3, 8.812, 1.837], [5.045, 1.391, 2.93], [2.293, 7.274, 2.905], [4.937, 9.367, 2.87], [1.416, 6.148, 4.948], [7.287, 5.291, 5.016], [5.891, 3.979, 7.708], [4.564, 5.672, 5.19], [3.239, 4.51, 8.914], [5.327, 9.318, 9.24], [8.456, 5.925, 1.331], [1.709, 3.951, 6.198], [0.26, 9.942, 8.808], [3.375, 2.334, 10.535], [1.506, 6.249, 7.495], [0.161, 0.718, 4.034], [6.579, 2.193, 5.946], [9.299, 8.703, 7.134], [10.002, 0.819, 1.291], [8.784, 0.731, 6.253], [2.66, 0.274, 3.181], [7.395, 1.51, 1.184], [10.545, 4.386, 8.976], [4.401, 10.469, 5.174], [8.694, 3.134, 4.919], [9.834, 7.528, 9.626], [0.504, 5.139, 1.437], [6.144, 7.169, 3.585]], "Si": [[1.625, 7.663, 4.289], [0.898, 5.383, 6.313], [2.331, 2.505, 6.649], [4.247, 0.136, 3.538], [1.61, 1.401, 3.814], [9.583, 8.868, 8.747], [3.707, 9.146, 9.056], [5.494, 2.469, 7.191], [3.774, 3.889, 10.3], [8.238, 2.22, 6.216], [8.842, 4.797, 4.948], [8.929, 1.956, 0.895], [9.554, 4.949, 1.943], [9.183, 3.607, 8.923], [6.411, 8.715, 3.211], [6.318, 4.573, 9.168], [5.86, 5.739, 4.256], [3.867, 9.229, 6.096]]}}, "structure_relaxed_by_dft": {"cubic_cell_side_angstrom": 10.549, "positions_angstrom": {"La": [[1.329, 6.064, 9.913], [1.298, 1.174, 10.059], [9.401, 9.668, 2.953], [7.011, 9.684, 7.156], [0.46, 10.208, 6.402], [5.275, 0.786, 10.523], [2.654, 4.914, 2.998], [6.74, 2.84, 3.172], [4.037, 6.11, 7.402], [7.527, 7.31, 10.518]], "O": [[3.96, 2.592, 6.706], [8.074, 9.369, 9.281], [7.883, 4.488, 9.486], [9.022, 3.315, 1.79], [3.299, 4.93, 0.84], [0.239, 8.478, 4.396], [3.17, 7.649, 9.116], [2.065, 1.481, 5.39], [3.208, 9.77, 7.485], [5.62, 4.745, 3.006], [1.688, 2.789, 3.078], [9.639, 5.109, 3.574], [9.839, 5.234, 6.162], [5.915, 6.128, 9.117], [1.539, 1.762, 7.82], [5.847, 1.327, 8.231], [8.648, 3.075, 7.516], [2.596, 8.476, 5.369], [5.1, 8.282, 6.497], [9.213, 2.235, 9.894], [5.475, 3.717, 10.282], [3.087, 10.216, 10.099], [7.333, 9.611, 4.229], [7.328, 8.743, 1.812], [4.937, 1.544, 3.041], [2.243, 7.282, 2.889], [4.99, 9.523, 2.754], [1.444, 6.125, 4.952], [7.349, 5.327, 4.937], [5.882, 3.987, 7.7], [4.632, 5.634, 5.191], [3.239, 4.467, 8.906], [5.299, 9.348, 9.191], [8.578, 5.908, 1.35], [1.718, 3.948, 6.212], [0.218, 9.985, 8.839], [3.387, 2.319, 0.009], [1.49, 6.244, 7.511], [0.137, 0.685, 4.046], [6.575, 2.231, 5.931], [9.298, 8.7, 7.179], [9.977, 0.779, 1.273], [8.749, 0.74, 6.31], [2.63, 0.265, 3.18], [7.36, 1.477, 1.237], [10.539, 4.323, 9.057], [4.402, 10.432, 5.144], [8.718, 3.126, 4.936], [9.869, 7.569, 9.696], [0.589, 5.044, 1.444], [6.086, 7.295, 3.663]], "Si": [[1.618, 7.644, 4.293], [0.918, 5.38, 6.317], [2.327, 2.498, 6.641], [4.221, 0.193, 3.532], [1.573, 1.398, 3.807], [9.571, 8.883, 8.793], [3.678, 9.16, 9.01], [5.493, 2.481, 7.179], [3.79, 3.871, 10.298], [8.232, 2.236, 6.23], [8.887, 4.789, 4.936], [8.889, 1.913, 0.913], [9.637, 4.881, 1.95], [9.156, 3.595, 8.964], [6.419, 8.794, 3.161], [6.304, 4.579, 9.163], [5.892, 5.796, 4.221], [3.861, 9.212, 6.083]]}}, "run_times": ["a learned potential's quench at 7 K/ps in LAMMPS, 4 melts to a run, 4 runs (397 atoms): 3,034 to 3,606 s each on 4 vCPUs (AMD EPYC).", "a learned potential's quench of 6 small cells in LAMMPS (79 atoms): 120 s on 4 vCPUs (AMD EPYC).", "r²SCAN relaxation, 6 runs (76 to 79 atoms): 37 to 114 s each on 16 vCPUs (Intel Xeon).", "r²SCAN single point, 6 runs (76 to 79 atoms): 9 to 19 s each on 16 vCPUs (Intel Xeon).", "HSE06 single point, 6 runs (76 to 79 atoms): 30 to 39 s each on 16 vCPUs (Intel Xeon)."]}